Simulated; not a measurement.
{"property": "cleavage", "host": "MgO", "host_structure": "rock-salt", "plane": "(1 1 1)", "series": ["The cleavage of rock-salt MgO", "The cleavage of rock-salt crystals on (1 1 1)"], "definition": "The work of separation is the energy to part the crystal at a cut, per unit area, and so is the sum of the two new faces' energies. The rigid one moves the two sides apart with no atom relaxed, and the traction is its slope with the opening. The cut is the one with the lowest relaxed work that was found in the plane's own cell, and the lowest work also counts any wider cell that was searched. Griffith's toughness is the stress intensity at which a sharp mode-I crack on this plane releases the lowest work, by anisotropic elasticity in plane strain. It is given as a range over the directions of the crack's front. It leaves out lattice trapping and plastic flow, so a ductile metal's real toughness is far higher. The z axis is the plane's normal, so a slab's upper face is (1 1 1).", "method": "r²SCAN in VASP 6.6.1 (a patched build), on 14 atoms that are 17.0 Å thick, in a cell of 2.97 × 2.97 Å at 60°, with about 12.5 Å of vacuum once they're apart. The learned potential PET-MAD ranked 1 cut of the plane's own cell, and searched the lowest for other forms, in 58 relaxations from shakes and bursts of heat. It searched 1 doubled cell and the 2×2 one likewise, for reconstructions and stepped cuts, in 2740 more. r²SCAN then relaxed the starts that are listed, and every value and structure here is DFT's. No atom was added or removed, and a reconstruction of a longer period would be missed. Forms in which N or O pairs as in a molecule were left out, where there was any other. Proposed forms in which a layer peels off were left out, since in a metastable crystal they begin another phase. So were clean faces on which the search's heat or hard shakes had put an atom on another element's site, or sunk one metal below another, which takes diffusion. The slab's middle, with 4 of its atoms, was held as in the crystal. The rest was relaxed on 25 k-points, and the energy is on 64 k-points, with Gaussian smearing of 0.07 eV and, where its faces differ, a dipole correction. A relaxation had that only if the slab has a gap and its two vacuum levels differ by over 1 eV. The closed cell has the same points in the plane, and its cut was opened by lengthening its third vector. All values are from plane waves to 600 eV and the PAW datasets Mg and O_GW_new. Stresses were corrected for the basis's Pulay stress. Moments, parallel on each face, were tried on the atoms that lose bonds, in the rigid cut and in any low slab with a gap under 0.6 eV. A magnetic state is given if it's over 4 meV lower, so where moments are just setting in, a traction can be too high by a few per cent of the peak. PBEsol and r²SCAN+rVV10 repeated the key energies, and the traction at r²SCAN's peak, as single points on its structures, strained to their own lattices, but for r²SCAN+rVV10, which is on r²SCAN's. HSE06 repeated the relaxed work on the unstrained structures and 25 k-points, with r²SCAN's change to the finer mesh added. The other functionals had the starting moments of r²SCAN's magnetic states, and tried no others. Bader's charges are from critic2. Neighbours are listed out to 2.56 Å, or to 1.22 times the nearest one's distance if that is more, and gaps are those on the k-mesh. There is no spin–orbit coupling, zero-point motion or temperature.", "known_errors": "On the cases calculated so far, the main method missed its check against published measurements, most of them taken from abstracts or at second hand: Griffith's toughness was off by 31% (0.18 MPa√m) at the median of 37 measured planes of brittle crystals, and too low in 25, and the order was right in 92% of the pairs whose measurements differ by over 30%. The plane of lowest toughness was one that is seen to cleave most readily in 36 of 47 crystals. In a sample of planes, a finer k-mesh or a thicker slab moved the work by under 1%, but by 3% where a face reconstructs deeply. Single points in a second code, our DFT code, on the same structures gave most works within 2%, and all within about 4%. With dispersion a slab still attracts its images: twice the vacuum raised such functionals' works by up to 0.013 J/m², which is 3% of a layered crystal's. A harder search of the wider cells was then added wherever a wider form competes, except in metallic elements, but such a plane may have a still lower one. The traction is that of the cut of the lowest rigid work, and on the learned potential another cut's peak is over 10% lower in 4% of planes.", "doubts": ["Some of these results are doubtful; see the notes after them."], "rigid_work_of_separation_J_per_m2": {"r2SCAN": 12.51, "PBEsol": 11.74, "r2SCAN+rVV10": 12.83}, "relaxed_work_of_separation_J_per_m2": {"r2SCAN": 11.73, "PBEsol": 11.42, "r2SCAN+rVV10": 12.05, "HSE06": 11.51}, "relaxed_work_of_separation_in_a_wider_cell_J_per_m2": {"r2SCAN": 5.17, "PBEsol": 4.83, "r2SCAN+rVV10": 5.59, "HSE06": 4.85}, "agreement_on_the_lowest_work": "The methods span 0.76 J/m², or 15% of their mean size.", "peak_traction_GPa": {"r2SCAN": 87.2, "PBEsol": 80.0, "r2SCAN+rVV10": 87.8}, "agreement_on_the_traction": "The methods span 7.8 GPa, or 9% of their mean size.", "opening_at_the_peak_r2SCAN_ang": 0.8, "Griffith_toughness_r2SCAN_MPa_sqrt_m": [1.33, 1.34], "stiffness_along_the_normal_r2SCAN_GPa": 383, "cut": {"bonds_broken_in_the_cell": "3 Mg–O of 2.10 Å", "outermost_atoms": "1 O on the upper face and 1 Mg on the lower", "gap_between_its_atomic_planes_ang": 1.21, "bonds_broken_per_nm2": 39.4, "rigid_work_per_broken_bond_r2SCAN_eV": 1.98}, "perfect_crystal_r2SCAN": {"space_group": "Fm-3m (225)", "conventional_cell_to_which_the_indices_refer": {"a_ang": 4.195}, "gap_eV": 5.73, "atoms": [{"element": "Mg", "neighbours_ang": "6 O at 2.098", "bader_charge_e": 1.67}, {"element": "O", "neighbours_ang": "6 Mg at 2.098", "bader_charge_e": -1.67}]}, "rigid_opening_r2SCAN": {"columns": ["opening_ang", "energy_J_per_m2", "traction_GPa", "gap_eV", "largest_moment_muB"], "rows": ["0 | 0.0 | 0.01 | 5.73 | –", "0.15 | 0.254 | 32.5 | 5.11 | –", "0.3 | 0.934 | 56.8 | 4.13 | –", "0.45 | 1.919 | 73.3 | 3.09 | –", "0.6 | 3.101 | 83.1 | 2.1 | –", "0.8 | 4.82 | 87.2 | 0.94 | –", "1.05 | 6.949 | 80.1 | 0.0 | –", "1.4 | 9.307 | 53.2 | 0.0 | 0.26", "1.9 | 10.929 | 19.7 | 0.0 | 0.58", "2.6 | 11.708 | 6.38 | 0.0 | 0.73", "3.6 | 12.075 | 2.21 | 0.0 | 0.79", "apart | 12.506 | – | 0.0 | 0.86"]}, "starts_on_the_coarser_mesh_r2SCAN": [{"start": "the rigid cut", "work_J_per_m2": 12.88}, {"start": "a trial of moments", "work_J_per_m2": 12.27}, {"start": "a shake of the best", "work_J_per_m2": 11.73, "ended": "as the one given"}, {"start": "the potential's lowest", "cells": 4, "cut": "another, which is stepped", "work_J_per_m2": 5.17, "ended": "as the one given"}, {"start": "the potential's lowest", "cells": 2, "cut": "another, which is stepped", "work_J_per_m2": 6.62}, {"start": "the potential's lowest", "cells": 4, "work_J_per_m2": 11.46}, {"start": "a shake of the best", "cells": 4, "cut": "another, which is stepped", "work_J_per_m2": 5.17}], "relaxed_slab_r2SCAN": {"slab_gap_eV": 0.0, "work_function_eV": {"upper_face": 6.83, "lower_face": 4.95}, "moment_muB_per_cell": 0.95, "outermost_atoms_of_the_upper_face": [{"element": "O", "depth_ang": 0.0, "moved_outwards_ang": -0.29, "moved_sideways_ang": 0.0, "neighbours_ang": "3 Mg at 1.926", "bader_charge_e": -0.92, "moment_muB": 0.71}, {"element": "Mg", "depth_ang": 0.88, "moved_outwards_ang": 0.04, "moved_sideways_ang": 0.0, "neighbours_ang": "3 O at 1.926, 3 O at 2.152", "bader_charge_e": 1.66, "moment_muB": 0.0}, {"element": "O", "depth_ang": 2.18, "moved_outwards_ang": -0.05, "moved_sideways_ang": 0.0, "neighbours_ang": "3 Mg at 2.067, 3 Mg at 2.152", "bader_charge_e": -1.61, "moment_muB": 0.09}], "outermost_atoms_of_the_lower_face": [{"element": "Mg", "depth_ang": 0.0, "moved_outwards_ang": 0.01, "moved_sideways_ang": 0.0, "neighbours_ang": "3 O at 2.101", "bader_charge_e": 1.08, "moment_muB": 0.0}, {"element": "O", "depth_ang": 1.22, "moved_outwards_ang": 0.01, "moved_sideways_ang": 0.0, "neighbours_ang": "3 Mg at 2.101, 3 Mg at 2.120", "bader_charge_e": -1.88, "moment_muB": 0.0}, {"element": "Mg", "depth_ang": 2.47, "moved_outwards_ang": -0.03, "moved_sideways_ang": 0.0, "neighbours_ang": "3 O at 2.074, 3 O at 2.120", "bader_charge_e": 1.67, "moment_muB": 0.0}], "structure": {"cell_ang": [[2.966, 0.0, 0.0], [1.483, 2.569, 0.0], [0.0, 0.0, 28.2]], "atoms_ang": ["Mg 1.482 0.856 6.238", "O -0.001 0.000 7.455", "Mg 2.965 1.713 8.704", "O 1.482 0.856 9.874", "Mg 4.449 2.569 11.128", "O 2.965 1.713 12.305", "Mg 5.932 3.426 13.516", "O 4.449 2.569 14.727", "Mg 7.415 4.282 15.938", "O 5.932 3.426 17.109", "Mg 8.898 5.138 18.365", "O 7.415 4.282 19.522", "Mg 10.381 5.995 20.826", "O 8.898 5.138 21.707"]}}, "slab_in_the_wider_cell_r2SCAN": {"cell": "5.93 × 5.93 Å at 60°", "sort": "a stepped cut, which shares the atoms otherwise between the sides", "slab_gap_eV": 2.78, "ionisation_energy_of_the_highest_filled_level_which_may_be_a_surface_state_eV": {"upper_face": 6.46, "lower_face": 3.84}, "outermost_atoms_of_the_upper_face": [{"element": "O", "depth_ang": 0.0, "neighbours_ang": "3 Mg at 1.917", "bader_charge_e": -1.62}, {"element": "Mg", "depth_ang": 1.15, "neighbours_ang": "1 O at 1.917, 1 O at 1.988, 2 O at 2.000", "bader_charge_e": 1.64}, {"element": "O", "depth_ang": 1.77, "neighbours_ang": "3 Mg at 1.988, 3 Mg at 2.443", "bader_charge_e": -1.69}, {"element": "O", "depth_ang": 2.34, "neighbours_ang": "2 Mg at 2.000, 2 Mg at 2.016, 1 Mg at 2.051", "bader_charge_e": -1.65}], "outermost_atoms_of_the_lower_face": [{"element": "Mg", "depth_ang": 0.0, "neighbours_ang": "3 O at 1.877", "bader_charge_e": 1.63}, {"element": "O", "depth_ang": 0.95, "neighbours_ang": "1 Mg at 1.877, 1 Mg at 1.949, 2 Mg at 2.023", "bader_charge_e": -1.64}, {"element": "Mg", "depth_ang": 1.68, "neighbours_ang": "3 O at 1.949, 3 O at 2.353", "bader_charge_e": 1.68}, {"element": "Mg", "depth_ang": 2.16, "neighbours_ang": "3 O at 2.025, 2 O at 2.053", "bader_charge_e": 1.65}], "structure": {"cell_ang": [[5.933, 0.0, 0.0], [2.966, 5.138, 0.0], [0.0, 0.0, 30.7]], "atoms_ang": ["Mg 1.483 0.856 6.600", "Mg 4.450 4.377 8.763", "Mg 6.016 1.665 8.763", "Mg 7.416 4.282 8.282", "O 0.081 0.047 7.549", "O 1.483 2.475 7.549", "O 2.885 0.047 7.549", "O 5.895 3.403 9.848", "Mg 2.884 1.665 8.763", "Mg 5.951 5.127 11.092", "Mg 7.416 2.590 11.092", "Mg 8.881 5.127 11.092", "O 1.483 0.856 9.989", "O 3.004 3.403 9.849", "O 4.450 0.900 9.849", "O 7.416 4.282 12.286", "Mg 4.450 2.569 11.096", "Mg 7.416 5.994 13.516", "Mg 8.899 3.425 13.516", "Mg 10.383 5.994 13.516", "O 2.971 1.715 12.310", "O 4.450 4.277 12.310", "O 5.929 1.715 12.310", "O 8.899 5.138 14.727", "Mg 5.933 3.425 13.516", "Mg 8.899 6.851 15.938", "Mg 10.383 4.282 15.938", "Mg 11.866 6.851 15.938", "O 4.450 2.569 14.727", "O 5.933 5.138 14.727", "O 7.416 2.569 14.727", "O 10.383 5.994 17.149", "Mg 7.416 4.282 15.938", "Mg 10.389 7.704 18.355", "Mg 11.866 5.145 18.355", "Mg 13.343 7.704 18.355", "O 5.933 3.425 17.149", "O 7.416 5.994 17.149", "O 8.899 3.425 17.149", "O 11.866 6.851 19.541", "Mg 8.899 5.138 18.379", "Mg 11.866 8.482 20.813", "Mg 13.279 6.035 20.813", "Mg 14.832 8.563 20.705", "O 7.441 4.296 19.581", "O 8.899 6.822 19.581", "O 10.358 4.296 19.581", "O 13.389 7.730 21.900", "Mg 10.453 6.035 20.813", "Mg 13.501 9.332 23.093", "Mg 14.832 7.026 23.093", "Mg 16.163 9.332 23.093", "O 8.899 5.138 22.472", "O 10.343 7.730 21.900", "O 11.866 5.092 21.900", "O 14.832 8.563 24.238"]}}, "notes_on_the_results": {"doubts": ["The narrow slab's relaxation reaches its held middle, whose bonds changed by up to 1.1% and whose forces reach 0.8 eV/Å. So a thicker slab may give a lower work.", "The narrow slab relaxed without the dipole correction, though its faces' levels differ by 1.9 eV. With it its ions would move a little, and those levels with them.", "The cut's two faces differ, and charge or a field can pass between them through so thin a slab. The work may then depend on its thickness. The rigid cut has no gap, as is usual for a polar cut, whose work may be much lower with a stepped cut in a larger cell than was searched."]}, "run_times": ["r²SCAN relaxation of the crystal, in VASP (2 atoms): 50 s on 16 vCPUs (AMD EPYC).", "a search of cuts and their faces on the learned potential PET-MAD (14 atoms): 143 s on 16 vCPUs (AMD EPYC).", "r²SCAN relaxation of a slab, in VASP, 4 runs (14 to 28 atoms): 243 to 1,472 s each on 16 vCPUs (AMD EPYC).", "r²SCAN relaxation of a slab, from a shake, in VASP (14 atoms): 1,116 s on 16 vCPUs (AMD EPYC).", "r²SCAN single point of the closed cell, in VASP, 2 runs (14 atoms): 19 to 32 s each on 16 vCPUs (AMD EPYC).", "r²SCAN single point of a slab, in VASP, 3 runs (14 atoms): 93 to 312 s each on 16 vCPUs (AMD EPYC).", "r²SCAN single point of a partly opened cut, in VASP, 10 runs (14 atoms): 40 to 167 s each on 16 vCPUs (AMD EPYC, Intel Xeon).", "PBEsol relaxation of the crystal, in VASP (2 atoms): 9 s on 16 vCPUs (AMD EPYC).", "PBEsol single point of the closed cell, in VASP (14 atoms): 8 s on 16 vCPUs (AMD EPYC).", "PBEsol single point of a slab, in VASP, 2 runs (14 atoms): 59 to 64 s each on 16 vCPUs (AMD EPYC, Intel Xeon).", "PBEsol single point of a partly opened cut, in VASP (14 atoms): 11 s on 16 vCPUs (AMD EPYC).", "r²SCAN+rVV10 single point of the closed cell, in VASP (14 atoms): 31 s on 16 vCPUs (AMD EPYC).", "r²SCAN+rVV10 single point of a slab, in VASP, 2 runs (14 atoms): 189 to 228 s each on 16 vCPUs (AMD EPYC).", "r²SCAN+rVV10 single point of a partly opened cut, in VASP (14 atoms): 39 s on 16 vCPUs (AMD EPYC).", "HSE06 single point of the closed cell, in VASP (14 atoms): 235 s on 32 vCPUs (AMD EPYC).", "HSE06 single point of a slab, in VASP, 3 runs (14 to 56 atoms): 2,710 to 19,771 s each on 32 vCPUs (AMD EPYC).", "a search of faces in a wider cell on the learned potential PET-MAD, 4 runs (28 to 56 atoms): 705 to 5,408 s each on 16 vCPUs (Intel Xeon).", "r²SCAN relaxation of a slab, in VASP, 4 runs (56 atoms): 863 to 1,699 s each on 32 vCPUs (AMD EPYC).", "r²SCAN trial of moments, in VASP, 2 runs (56 atoms): 524 to 700 s each on 32 vCPUs (AMD EPYC).", "r²SCAN relaxation of a slab, from a shake, in VASP (56 atoms): 933 s on 32 vCPUs (AMD EPYC).", "r²SCAN single point of a slab, in VASP, 5 runs (56 atoms): 352 to 1,001 s each on 32 vCPUs (AMD EPYC, Intel Xeon).", "PBEsol single point of a slab, in VASP, 2 runs (56 atoms): 351 to 1,086 s each on 32 vCPUs (AMD EPYC, Intel Xeon).", "r²SCAN+rVV10 single point of a slab, in VASP, 2 runs (56 atoms): 465 to 1,323 s each on 32 vCPUs (AMD EPYC).", "r²SCAN phonons and stiffness of the unstrained crystal, in VASP (32 atoms): 373 s on 32 vCPUs (AMD EPYC)."]}